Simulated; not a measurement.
{"material": "R-3m Bi₄Se₃(0001) on Fm-3m MgO(100)", "family": "metals on semiconductors and insulators", "design": {"substrate": "MgO", "film": "Bi4Se3", "fit": 1}, "method": "One abrupt interface between two stoichiometric slabs in vacuum, at 0 K, with the film strained to the substrate. Indices are on the axes of each space group's standard setting. Each crystal was relaxed beforehand in r²SCAN+rVV10 in VASP. The learned potential PET-MAD ranked its faces and endings, and with D3 chose the arrangement, and but for magnetic metals and some other magnets set the film's thinning and inner displacements and each slab's far face, which DFT holds as they are. r²SCAN+rVV10 in our DFT code (PAW, 480 eV, dipole correction) relaxed up to 6 Å on each side of the interface, and the same atoms of each slab alone, for up to three pairs of endings. The values are those of the pair with the highest work of separation less the cost of its two cuts, which is the potential's less what the bare slabs gain in DFT. Band edges are those of the unstrained bulk crystals in HSE06, plus any spin–orbit shift from r²SCAN in VASP, lined up by the atoms' potentials in each slab's middle, and followed to the interface along any field there.", "check_against_measurements": {"summary": "The barriers were compared with published measurements on 249 pairs, whatever face was measured and with a pair's two barriers related by its measured gap, and were 0.45 eV off for electrons and 0.53 for holes (root mean square), with the largest misses on wide gaps. Their differences between two substrates under one metal beat predicting none, though for electrons only narrowly without the gaps of over 5 eV, but those between two metals on one substrate didn't: they were 0.44 eV off against 0.38, though 70% of those measured at 0.2 eV or more had the right sign. The works were compared with those of 62 pairs, mostly from liquid drops on ceramics or glass and then raised by 28% (the median by which the solid metals' calculated surface energies exceed their liquids' measured surface tensions), and were 0.76 J/m² too high on average, most of all on nitrides, SiC and diamond, and their differences were worse than predicting none (1.04 against 0.54 J/m²). The dipole is unchecked. Where two metals' barriers were calculated to differ by 0.65 eV or more, the measured difference was typically a third of that, so a ranking of metals is the calculation's, and may not hold in real contacts. The 25 electron barriers that were calculated at 0.6 eV or less, with 1.5 eV or more for holes, were 0.5 eV too low on average. About a fifth of the library was added after this comparison: most of its magnets, ordered alloys and semimetals, every crystal of over 24 atoms, and those with Pr, Nd or a noble gas. Eleven electron barriers with those metals, seven of them Cr's, were then 0.77 eV off, or 0.43 without Cr on BN, which was 2.2 eV too low. Three more were stopped unfinished.", "properties": {"electron barrier": {"bar": "missed, with an error in a change of substrate of 0.63 eV, against a bar of 0.40 and 1.31 for predicting no change", "least_change_taken_as_resolved": "0.65 eV"}, "hole barrier": {"bar": "missed, with an error in a change of substrate of 0.80 eV, against a bar of 0.40 and 1.71 for predicting no change", "least_change_taken_as_resolved": "0.8 eV"}}, "failed": {"a barrier's change between two metals on one substrate": "an error of 0.44 eV, against a bar of 0.40 and 0.38 for predicting no change", "work of separation": "an error in a change of 1.04 J/m², against a bar of 0.45 and 0.54 for predicting no change"}}, "known_limit": "Against measurements of liquid metals on crystals with a gap, this method's works of separation did worse than predicting no change. They are those of ideal, clean faces, and can be many times the measured ones, above all on diamond, SiC and nitrides. Our DFT code often warns that a k-mesh, which is shifted off Γ, lacks the crystal's symmetry. For 107 bulk crystals with that warning, the HSE06 gaps were within 0.1 eV of VASP's. Its effect on the slabs is untested.", "warnings": ["Nothing tests how far the two crystals would react in time, or whether this interface could be grown. Other faces, endings or oxygen contents can give very different values."], "caution": "Some of these results are doubtful; see the notes after them.", "substrate": {"formula": "MgO", "space_group": "Fm-3m", "lattice_lengths_A": [4.185, 4.185, 4.185], "face": "(100)", "cells_in_the_ending": 1, "outer_planes_before_relaxing": "MgO, MgO at 2.1 Å", "on_the_relaxed_bare_face": "each element's outermost atom lies at a depth of 0.0 Å for O and 0.0 Å for Mg", "hse06_gap_eV": 6.69, "r2scan_rvv10_gap_without_spin_orbit_coupling_eV": 5.78, "spin_orbit_coupling_included": false, "bare_ionisation_energy_eV": 6.3, "bare_electron_affinity_eV": -0.39}, "film": {"formula": "Bi4Se3", "space_group": "R-3m", "lattice_lengths_A": [4.275, 4.275, 40.73], "face": "(0001)", "cells_in_the_ending": 1, "outer_planes_before_relaxing": "Bi, Bi at 1.7 Å", "on_the_relaxed_bare_face": "each element's outermost atom lies at a depth of 0.0 Å for Bi and 4.3 Å for Se", "note": "The lattice lengths are the unstrained crystal's, and the bare levels the strained film's.", "bare_work_function_eV": 4.42}, "fit": "5 cells of Bi₄Se₃(0001) on 9 of MgO(100), with [1-210] along [001], in 78.8 Å² and 197 atoms; the film is strained by +1.7% and −2.1% in the plane and +0.7% along its normal", "values": {"electron_barrier_eV": 4.33, "hole_barrier_eV": 2.36, "work_of_separation_J_per_m2": 0.33, "shortest_distance_across_A": 3.42, "interface_dipole_eV": 0.48}, "standard_errors": {"electron_barrier_eV": 0.06, "hole_barrier_eV": 0.06, "interface_dipole_eV": 0.06}, "definitions": {"electron_barrier_eV": "The substrate's conduction edge less the Fermi level.", "hole_barrier_eV": "The Fermi level less the substrate's valence edge.", "work_of_separation_J_per_m2": "The energy to part the interface into two relaxed slabs, with the film still strained.", "shortest_distance_across_A": "The shortest distance between an atom of the substrate and one of the film.", "interface_dipole_eV": "How far joining raises the film's levels against the substrate's, from where a common vacuum level puts them.", "standard_errors": "Rough allowances for tied endings, a field in a slab, charge in r²SCAN's bands or a semimetal's gap on the k-mesh. They aren't statistical, and leave out the method's own error."}, "search": ["the learned potential PET-MAD, with D3's dispersion, relaxed 32 placings of 2 pairs of endings, and has a work of separation of 0.47 J/m² for this one", "MgO ends, before relaxing and in one cell of its face, in MgO, MgO at 2.1 Å", "Bi₄Se₃ ends, before relaxing and in one cell of its face, in Bi, Bi at 1.7 Å"], "other_endings": ["in the same DFT with Bi₄Se₃ ending in Se, Bi at 1.5 Å, which ranks 0.03 J/m² behind: electron barrier 5.29 eV, hole barrier 1.41 eV, dipole +0.11 eV and work of separation 0.31 J/m², with a bare work function of 5.00 eV for Bi₄Se₃ and Se–Mg nearest across (its joined cell's furthest atom, of Se, moved 0.09 Å)"], "bonding": "shortest distance across 3.42 Å (Bi–O, the film's atom first); contacts within 1.17 times their covalent radii and 0.7 Å of both atoms' shortest: none", "structure": {"cell_A": [[2.959, 2.959, 0.0], [-14.795, 11.836, 0.0], [0.0, 0.0, 44.8]], "symbols": "Mg O Mg O Mg O Mg O Mg O Mg O Mg O Mg O Mg O Mg O Mg O Mg O Mg O Mg O Mg O Mg O Mg O Mg O Mg O Mg O Mg O Mg O Mg O Mg O Mg O Mg O Mg O Mg O Mg O Mg O Mg O Mg O Mg O Mg O Mg O Mg O Mg O Mg O Mg O Mg O Mg O Mg O Mg O Mg O Mg O Mg O Mg O Mg O Mg O Mg O Mg O Mg O Mg O Mg O Mg O Mg O Mg O Mg O Mg O Mg O Mg O Mg O Mg O Mg O Mg O Mg O Mg O Mg O Mg O Mg O Mg O Mg O Mg O Mg O Mg O Mg O Mg O Mg O Mg O Mg O Mg O Se Bi Se Bi Se Bi Bi Se Bi Se Bi Se Bi Bi Se Bi Se Bi Se Bi Bi Se Bi Se Bi Se Bi Bi Se Bi Se Bi Se Bi Bi", "substrate_atoms": 162, "positions_from_the_learned_potential_A": [[-11.84, 11.84, 6.83], [-10.36, 13.32, 6.81], [-10.36, 13.32, 8.92], [-11.84, 11.84, 8.94], [-11.84, 11.84, 11.01], [-10.36, 13.32, 11.03], [-10.36, 13.32, 13.11], [0.0, 0.0, 13.11], [-11.84, 11.84, 15.2], [-10.36, 13.32, 15.2], [-10.36, 13.32, 17.3], [-8.88, 11.84, 17.3], [-11.84, 11.84, 19.4], [-10.36, 13.31, 19.37], [-10.36, 13.32, 21.5], [-11.84, 11.84, 21.46], [-11.84, 11.83, 23.58], [-10.35, 13.31, 23.57], [-8.88, 8.88, 6.83], [-7.4, 10.36, 6.81], [-7.4, 10.36, 8.92], [-8.88, 8.88, 8.94], [-8.88, 8.88, 11.01], [-7.4, 10.36, 11.03], [-7.4, 10.36, 13.11], [-8.88, 11.84, 13.11], [-8.88, 8.88, 15.2], [-7.4, 10.36, 15.2], [-7.4, 10.36, 17.3], [-5.92, 8.88, 17.3], [-8.88, 8.88, 19.4], [-7.4, 10.35, 19.37], [-7.4, 10.35, 21.5], [-8.88, 8.88, 21.47], [-8.88, 8.88, 23.58], [-7.4, 10.36, 23.57], [-8.88, 11.84, 6.83], [-10.36, 10.36, 6.81], [-10.36, 10.36, 8.92], [-8.88, 11.84, 8.94], [-8.88, 11.84, 11.01], [-10.36, 10.36, 11.03], [-10.36, 10.36, 13.11], [-11.84, 11.84, 13.11], [-8.88, 11.84, 15.2], [-10.36, 10.36, 15.2], [-10.36, 10.36, 17.3], [-8.88, 8.88, 17.3], [-8.88, 11.83, 19.4], [-10.36, 10.36, 19.37], [-10.36, 10.35, 21.49], [-8.88, 11.83, 21.46], [-8.88, 11.83, 23.6], [-10.37, 10.35, 23.56], [-5.92, 5.92, 6.83], [-4.44, 7.4, 6.81], [-4.44, 7.4, 8.92], [-5.92, 5.92, 8.94], [-5.92, 5.92, 11.01], [-4.44, 7.4, 11.03], [-4.44, 7.4, 13.11], [-5.92, 8.88, 13.11], [-5.92, 5.92, 15.2], [-4.44, 7.4, 15.2], [-4.44, 7.4, 17.3], [-2.96, 5.92, 17.3], [-5.92, 5.92, 19.4], [-4.44, 7.4, 19.37], [-4.44, 7.4, 21.5], [-5.92, 5.92, 21.47], [-5.91, 5.92, 23.59], [-4.43, 7.4, 23.57], [-5.92, 8.88, 6.83], [-7.4, 7.4, 6.81], [-7.4, 7.4, 8.92], [-5.92, 8.88, 8.94], [-5.92, 8.88, 11.01], [-7.4, 7.4, 11.03], [-7.4, 7.4, 13.11], [-8.88, 8.88, 13.11], [-5.92, 8.88, 15.2], [-7.4, 7.4, 15.2], [-7.4, 7.4, 17.3], [-5.92, 5.92, 17.3], [-5.92, 8.88, 19.4], [-7.4, 7.4, 19.37], [-7.39, 7.4, 21.5], [-5.91, 8.88, 21.47], [-5.91, 8.88, 23.62], [-7.39, 7.4, 23.57], [-2.96, 2.96, 6.83], [-1.48, 4.44, 6.81], [-1.48, 4.44, 8.92], [-2.96, 2.96, 8.94], [-2.96, 2.96, 11.01], [-1.48, 4.44, 11.03], [-1.48, 4.44, 13.11], [-2.96, 5.92, 13.11], [-2.96, 2.96, 15.2], [-1.48, 4.44, 15.2], [-1.48, 4.44, 17.3], [-0.0, 2.96, 17.3], [-2.96, 2.96, 19.4], [-1.48, 4.44, 19.37], [-1.48, 4.44, 21.49], [-2.96, 2.95, 21.46], [-2.96, 2.95, 23.58], [-1.49, 4.44, 23.56], [-2.96, 5.92, 6.83], [-4.44, 4.44, 6.81], [-4.44, 4.44, 8.92], [-2.96, 5.92, 8.94], [-2.96, 5.92, 11.01], [-4.44, 4.44, 11.03], [-4.44, 4.44, 13.11], [-5.92, 5.92, 13.11], [-2.96, 5.92, 15.2], [-4.44, 4.44, 15.2], [-4.44, 4.44, 17.3], [-2.96, 2.96, 17.3], [-2.96, 5.92, 19.4], [-4.44, 4.44, 19.37], [-4.44, 4.44, 21.49], [-2.96, 5.92, 21.46], [-2.96, 5.91, 23.59], [-4.44, 4.42, 23.56], [2.96, 2.96, 6.83], [1.48, 1.48, 6.81], [1.48, 1.48, 8.92], [2.96, 2.96, 8.94], [2.96, 2.96, 11.01], [1.48, 1.48, 11.03], [1.48, 1.48, 13.11], [-0.0, 2.96, 13.11], [0.0, 0.0, 15.2], [1.48, 1.48, 15.2], [1.48, 1.48, 17.3], [-11.84, 11.84, 17.3], [-14.79, 11.84, 19.4], [1.48, 1.48, 19.37], [1.48, 1.48, 21.5], [-14.79, 11.84, 21.47], [-14.79, 11.84, 23.61], [1.49, 1.49, 23.57], [-0.0, 2.96, 6.83], [-1.48, 1.48, 6.81], [-1.48, 1.48, 8.92], [-0.0, 2.96, 8.94], [-0.0, 2.96, 11.01], [-1.48, 1.48, 11.03], [-1.48, 1.48, 13.11], [-2.96, 2.96, 13.11], [-0.0, 2.96, 15.2], [-1.48, 1.48, 15.2], [-1.48, 1.48, 17.3], [2.96, 2.96, 17.3], [0.0, 2.96, 19.4], [-1.48, 1.48, 19.37], [-1.47, 1.48, 21.5], [0.0, 2.96, 21.47], [0.0, 2.96, 23.6], [-1.47, 1.48, 23.57], [-5.32, 9.52, 37.99], [-7.7, 8.94, 36.52], [-10.1, 8.38, 34.62], [-5.39, 9.59, 32.8], [-7.77, 9.02, 31.29], [-10.16, 8.53, 28.63], [-5.5, 9.68, 26.93], [-4.14, 5.38, 37.99], [-3.56, 7.76, 36.52], [-5.96, 7.19, 34.62], [-4.21, 5.44, 32.8], [-3.64, 7.83, 31.29], [-6.07, 7.29, 28.64], [-4.29, 5.57, 26.91], [0.01, 4.2, 37.99], [-2.37, 3.62, 36.52], [-1.81, 6.01, 34.62], [-0.07, 4.26, 32.8], [-2.45, 3.69, 31.29], [-1.89, 6.13, 28.61], [-0.13, 4.39, 26.91], [-13.61, 11.89, 37.99], [1.77, 2.43, 36.52], [-0.63, 1.87, 34.62], [-13.68, 11.95, 32.8], [1.7, 2.51, 31.29], [-0.71, 2.0, 28.63], [-13.82, 12.04, 26.9], [-9.46, 10.71, 37.99], [-11.84, 10.13, 36.52], [-11.28, 12.52, 34.62], [-9.54, 10.77, 32.8], [-11.93, 10.19, 31.29], [-11.42, 12.61, 28.6], [-9.57, 10.93, 26.91]], "relaxed_positions_A": [[-11.84, 11.84, 6.83], [-10.36, 13.32, 6.81], [-10.36, 13.32, 8.92], [-11.84, 11.84, 8.94], [-11.84, 11.84, 11.01], [-10.36, 13.32, 11.03], [-10.36, 13.32, 13.11], [0.0, 0.0, 13.11], [-11.84, 11.84, 15.2], [-10.36, 13.32, 15.2], [-10.36, 13.32, 17.3], [-8.88, 11.84, 17.3], [-11.84, 11.84, 19.4], [-10.36, 13.32, 19.4], [-10.36, 13.32, 21.5], [-11.84, 11.84, 21.5], [-11.84, 11.84, 23.59], [-10.36, 13.31, 23.63], [-8.88, 8.88, 6.83], [-7.4, 10.36, 6.81], [-7.4, 10.36, 8.92], [-8.88, 8.88, 8.94], [-8.88, 8.88, 11.01], [-7.4, 10.36, 11.03], [-7.4, 10.36, 13.11], [-8.88, 11.84, 13.11], [-8.88, 8.88, 15.2], [-7.4, 10.36, 15.2], [-7.4, 10.36, 17.3], [-5.92, 8.88, 17.3], [-8.88, 8.88, 19.4], [-7.4, 10.36, 19.4], [-7.4, 10.36, 21.5], [-8.88, 8.88, 21.5], [-8.88, 8.88, 23.59], [-7.4, 10.36, 23.63], [-8.88, 11.84, 6.83], [-10.36, 10.36, 6.81], [-10.36, 10.36, 8.92], [-8.88, 11.84, 8.94], [-8.88, 11.84, 11.01], [-10.36, 10.36, 11.03], [-10.36, 10.36, 13.11], [-11.84, 11.84, 13.11], [-8.88, 11.84, 15.2], [-10.36, 10.36, 15.2], [-10.36, 10.36, 17.3], [-8.88, 8.88, 17.3], [-8.88, 11.84, 19.4], [-10.36, 10.36, 19.4], [-10.36, 10.36, 21.5], [-8.88, 11.84, 21.5], [-8.88, 11.84, 23.59], [-10.36, 10.35, 23.62], [-5.92, 5.92, 6.83], [-4.44, 7.4, 6.81], [-4.44, 7.4, 8.92], [-5.92, 5.92, 8.94], [-5.92, 5.92, 11.01], [-4.44, 7.4, 11.03], [-4.44, 7.4, 13.11], [-5.92, 8.88, 13.11], [-5.92, 5.92, 15.2], [-4.44, 7.4, 15.2], [-4.44, 7.4, 17.3], [-2.96, 5.92, 17.3], [-5.92, 5.92, 19.4], [-4.44, 7.4, 19.4], [-4.44, 7.4, 21.5], [-5.92, 5.92, 21.5], [-5.92, 5.92, 23.59], [-4.44, 7.4, 23.63], [-5.92, 8.88, 6.83], [-7.4, 7.4, 6.81], [-7.4, 7.4, 8.92], [-5.92, 8.88, 8.94], [-5.92, 8.88, 11.01], [-7.4, 7.4, 11.03], [-7.4, 7.4, 13.11], [-8.88, 8.88, 13.11], [-5.92, 8.88, 15.2], [-7.4, 7.4, 15.2], [-7.4, 7.4, 17.3], [-5.92, 5.92, 17.3], [-5.92, 8.88, 19.4], [-7.4, 7.4, 19.4], [-7.4, 7.4, 21.5], [-5.92, 8.88, 21.5], [-5.92, 8.88, 23.59], [-7.39, 7.4, 23.62], [-2.96, 2.96, 6.83], [-1.48, 4.44, 6.81], [-1.48, 4.44, 8.92], [-2.96, 2.96, 8.94], [-2.96, 2.96, 11.01], [-1.48, 4.44, 11.03], [-1.48, 4.44, 13.11], [-2.96, 5.92, 13.11], [-2.96, 2.96, 15.2], [-1.48, 4.44, 15.2], [-1.48, 4.44, 17.3], [0.0, 2.96, 17.3], [-2.96, 2.96, 19.4], [-1.48, 4.44, 19.4], [-1.48, 4.44, 21.5], [-2.96, 2.96, 21.5], [-2.96, 2.96, 23.59], [-1.48, 4.44, 23.62], [-2.96, 5.92, 6.83], [-4.44, 4.44, 6.81], [-4.44, 4.44, 8.92], [-2.96, 5.92, 8.94], [-2.96, 5.92, 11.01], [-4.44, 4.44, 11.03], [-4.44, 4.44, 13.11], [-5.92, 5.92, 13.11], [-2.96, 5.92, 15.2], [-4.44, 4.44, 15.2], [-4.44, 4.44, 17.3], [-2.96, 2.96, 17.3], [-2.96, 5.92, 19.4], [-4.44, 4.44, 19.4], [-4.44, 4.44, 21.5], [-2.96, 5.92, 21.5], [-2.96, 5.92, 23.59], [-4.44, 4.43, 23.62], [2.96, 2.96, 6.83], [1.48, 1.48, 6.81], [1.48, 1.48, 8.92], [2.96, 2.96, 8.94], [2.96, 2.96, 11.01], [1.48, 1.48, 11.03], [1.48, 1.48, 13.11], [0.0, 2.96, 13.11], [0.0, 0.0, 15.2], [1.48, 1.48, 15.2], [1.48, 1.48, 17.3], [-11.84, 11.84, 17.3], [-14.8, 11.84, 19.4], [1.48, 1.48, 19.4], [1.48, 1.48, 21.5], [-14.79, 11.84, 21.5], [-14.8, 11.84, 23.59], [1.48, 1.48, 23.62], [-0.0, 2.96, 6.83], [-1.48, 1.48, 6.81], [-1.48, 1.48, 8.92], [-0.0, 2.96, 8.94], [-0.0, 2.96, 11.01], [-1.48, 1.48, 11.03], [-1.48, 1.48, 13.11], [-2.96, 2.96, 13.11], [0.0, 2.96, 15.2], [-1.48, 1.48, 15.2], [-1.48, 1.48, 17.3], [2.96, 2.96, 17.3], [0.0, 2.96, 19.4], [-1.48, 1.48, 19.4], [-1.48, 1.48, 21.5], [0.0, 2.96, 21.5], [0.0, 2.96, 23.59], [-1.48, 1.48, 23.63], [-5.3, 9.52, 37.95], [-7.67, 8.94, 36.48], [-10.07, 8.37, 34.58], [-5.37, 9.58, 32.76], [-7.75, 9.01, 31.24], [-10.19, 8.52, 28.64], [-5.49, 9.7, 26.93], [-4.11, 5.37, 37.95], [-3.53, 7.76, 36.48], [-5.93, 7.19, 34.58], [-4.19, 5.44, 32.76], [-3.61, 7.82, 31.24], [-6.07, 7.31, 28.65], [-4.32, 5.56, 26.91], [0.03, 4.19, 37.95], [-2.35, 3.61, 36.48], [-1.79, 6.01, 34.58], [-0.04, 4.26, 32.76], [-2.43, 3.68, 31.24], [-1.93, 6.14, 28.63], [-0.15, 4.39, 26.92], [-13.58, 11.88, 37.95], [1.79, 2.43, 36.48], [-0.6, 1.86, 34.58], [-13.66, 11.95, 32.76], [1.72, 2.5, 31.24], [-0.73, 2.0, 28.65], [-13.8, 12.07, 26.91], [-9.44, 10.7, 37.95], [-11.82, 10.12, 36.48], [-11.26, 12.52, 34.58], [-9.51, 10.77, 32.76], [-11.9, 10.19, 31.24], [-11.4, 12.63, 28.63], [-9.62, 10.9, 26.91]], "largest_force_eV_per_A": 0.067}, "notes_on_the_results": {"warnings": ["Bi₄Se₃ has few states at its Fermi level, which its faces, strain or doping can therefore move, and it's calculated without spin–orbit coupling. On this k-mesh its slab shows a gap of 0.11 eV, within which that level is unsure, and the standard errors allow half of it."]}, "run_times": ["structure search with the learned potential PET-MAD and D3 (197 atoms): 198 s on 16 vCPUs (AMD EPYC).", "r²SCAN+rVV10 potentials and edges of a bulk crystal in our DFT code (2 atoms): 6 s on 16 vCPUs (Intel Xeon).", "HSE06 band edges of a bulk crystal in our DFT code (2 atoms): 4 s on 16 vCPUs (AMD EPYC).", "r²SCAN+rVV10 relaxation of a slab in our DFT code, 5 runs (35 to 197 atoms): 47 to 1,233 s each on 16 vCPUs (AMD EPYC, Intel Xeon).", "r²SCAN+rVV10 single point of a slab in our DFT code, 2 runs (197 atoms): 550 s each on 60 vCPUs (Intel Xeon).", "r²SCAN+rVV10 single point of a slab in our DFT code, 3 runs (35 to 162 atoms): 100 to 441 s each on 16 vCPUs (AMD EPYC, Intel Xeon)."]}